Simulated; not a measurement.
{"property": "segregation of a dopant, solute or vacancy to a planar fault", "host": "TiSi2", "host_structure": "C54", "fault": "stacking fault on (0 0 1), with a shift of 1/4[1 1 0]", "guest": "In on a site of Si", "series": ["Guests on sites of Si at the stacking fault on (0 0 1), with a shift of 1/4[1 1 0] in C54 TiSi2"], "definition": "A segregation energy is that of the cell with the guest at a site, less that with it at the reference, 11.8 Å from the fault's middle. A negative one means that the fault binds the guest.", "method": "r²SCAN, with plane waves and PAW, in a fixed periodic cell of 108 sites, in which the faults lie 26 Å apart and the guest 8.2 Å from its images. The learned potential PET-MAD, which knows no charge, relaxed 15 starts, with the guest or its neighbours pushed off each site. r²SCAN relaxed every atom, from each ideal site, keeping each start's symmetry. The plane waves faded out smoothly about a cutoff of 360 eV, with Gaussian smearing of 0.2 eV, and energies are taken to zero width. It was relaxed on 3×3×1 k-points, and its energy is on 9×9×2. The DFT code's search for lower electronic states ran on each final structure, on the coarser mesh, and included magnetic ones. PBEsol and RPBE repeated the main sites as single points on r²SCAN's structures, at 330 and 330 eV. The structures were scaled by 0.996 for PBEsol and 1.011 for RPBE, which brings the pure host to that functional's own volume. There is no spin–orbit coupling, and no vibration or temperature. Neighbours are listed out to 3.07 Å, or to 1.22 times the nearest one's distance if that is more.", "known_errors": "These segregation energies haven't been checked against measurements. Wider or longer cells, or denser k-meshes, moved the energies of ten substitutional solutes in nonmagnetic elemental metals by 0.005 eV (5%) on average, and at most by 0.02. Larger cells weren't tried in compounds. A search with three times the starts and no symmetry changed one of 13 cases drawn at random, none of them an interstitial, by over 0.01 eV. That was Ni in TiN, by 0.06, which can leave its site in several directions. A metal's expansion is an estimate, corrected by the finer mesh's stress and a guessed stiffness, and can differ by 0.05 Å from its relaxed structure's.", "segregation_energy_on_the_site_nearest_the_fault's_middle_eV": {"r2SCAN": -0.089, "PBEsol": -0.086, "RPBE": -0.088}, "agreement": "The methods agree on the sign. They span 0.003, or 3% of their mean size.", "sites": [{"height_ang": 1.06, "segregation_energy_eV": {"r2SCAN": -0.089, "PBEsol": -0.086, "RPBE": -0.088}, "r2SCAN": {"without_the_guest": {"neighbours_ang": "1 Si at 2.511, 1 Si at 2.549, 1 Ti at 2.569, 1 Ti at 2.574, 1 Si at 2.658, 1 Ti at 2.710, 1 Ti at 2.740, 1 Si at 2.751, 1 Ti at 2.804, 1 Si at 2.846", "bader_charge_e": -0.62}, "neighbours_ang": "2 Si at 2.671, 1 Ti at 2.681, 1 Ti at 2.687, 2 Si at 2.777, 1 Ti at 2.807, 1 Ti at 2.813, 1 Si at 2.824, 1 Ti at 2.840, 1 Si at 3.170, 1 Si at 3.184, 2 Si at 3.208", "move_off_the_site_ang": 0.04, "bader_charge_e": -0.09, "segregation_on_the_coarser_mesh_eV": -0.09}}, {"height_ang": 3.21, "segregation_energy_eV": {"r2SCAN": -0.008, "PBEsol": -0.011, "RPBE": -0.01}, "r2SCAN": {"without_the_guest": {"neighbours_ang": "1 Si at 2.511, 1 Si at 2.539, 1 Ti at 2.551, 1 Ti at 2.558, 1 Si at 2.679, 1 Ti at 2.720, 1 Si at 2.749, 1 Ti at 2.759, 1 Ti at 2.775, 1 Si at 2.826", "bader_charge_e": -0.63}, "neighbours_ang": "2 Si at 2.663, 1 Ti at 2.666, 1 Ti at 2.674, 2 Si at 2.779, 1 Ti at 2.809, 1 Si at 2.814, 1 Ti at 2.820, 1 Ti at 2.825, 2 Si at 3.161, 1 Si at 3.188, 1 Si at 3.216", "move_off_the_site_ang": 0.03, "bader_charge_e": -0.1, "segregation_on_the_coarser_mesh_eV": -0.009}}, {"height_ang": 5.35, "segregation_energy_eV": {"r2SCAN": -0.071}, "r2SCAN": {"without_the_guest": {"neighbours_ang": "1 Si at 2.518, 1 Si at 2.539, 1 Ti at 2.554, 1 Ti at 2.562, 1 Si at 2.656, 1 Ti at 2.727, 1 Ti at 2.740, 1 Si at 2.786, 1 Ti at 2.786, 1 Si at 2.812", "bader_charge_e": -0.62}, "neighbours_ang": "2 Si at 2.667, 1 Ti at 2.671, 1 Ti at 2.676, 1 Si at 2.755, 1 Si at 2.794, 1 Si at 2.803, 1 Ti at 2.805, 1 Ti at 2.812, 1 Ti at 2.835, 1 Si at 3.158, 1 Si at 3.173, 2 Si at 3.185", "move_off_the_site_ang": 0.03, "bader_charge_e": -0.08, "segregation_on_the_coarser_mesh_eV": -0.068}}, {"height_ang": 9.62, "segregation_energy_eV": {"r2SCAN": 0.0}, "r2SCAN": {"without_the_guest": {"neighbours_ang": "2 Si at 2.521, 2 Ti at 2.546, 1 Si at 2.677, 2 Ti at 2.739, 1 Ti at 2.775, 2 Si at 2.787", "bader_charge_e": -0.62}, "neighbours_ang": "2 Si at 2.655, 2 Ti at 2.664, 1 Si at 2.765, 2 Si at 2.793, 2 Ti at 2.808, 1 Ti at 2.830, 2 Si at 3.163, 1 Si at 3.173, 1 Si at 3.181", "move_off_the_site_ang": 0.02, "bader_charge_e": -0.1, "segregation_on_the_coarser_mesh_eV": 0.004}}, {"height_ang": 11.75, "role": "the reference", "stands_at_eV": 0.0, "r2SCAN": {"without_the_guest": {"neighbours_ang": "2 Si at 2.521, 2 Ti at 2.546, 1 Si at 2.675, 2 Ti at 2.738, 1 Ti at 2.777, 2 Si at 2.789", "bader_charge_e": -0.62}, "neighbours_ang": "2 Si at 2.656, 2 Ti at 2.663, 1 Si at 2.762, 2 Si at 2.795, 2 Ti at 2.808, 1 Ti at 2.831, 2 Si at 3.165, 2 Si at 3.177", "move_off_the_site_ang": 0.02, "bader_charge_e": -0.1}}], "relaxation_volume_at_the_reference_from_the_cell's_pressure_r2SCAN_ang3": 10.9, "clean_fault_r2SCAN": {"energy_mJ_per_m2": 186, "expansion_along_the_normal_ang": 0.08, "volume_for_each_site_ang3": 14.01}, "perfect_crystal_r2SCAN": {"space_group": "Fddd (70)", "unstrained_cell_to_which_the_indices_refer": {"a_ang": 8.228, "b_ang": 4.778, "c_ang": 8.523, "alpha": 90.0, "beta": 90.0, "gamma": 90.0}, "bulk_modulus_at_fixed_shape_and_sites_GPa": 151}, "structures_r2SCAN": {"about": "The atoms are those nearest the guest, in Å from it, with z along the fault's normal.", "cell_ang": [[7.115, 4.132, 0.0], [-7.157, 4.132, 0.0], [-1.179, -2.066, 25.653]], "at_a_height_of_1.06_ang": ["In 0.000 0.000 0.000", "Si 1.293 0.675 -2.238", "Si -1.238 0.713 2.258", "Ti 1.251 -0.722 2.259", "Ti -1.221 -0.735 -2.277", "Si -2.355 -1.469 -0.016", "Si 0.032 2.778 0.008", "Ti -2.431 1.402 0.047", "Ti 2.439 1.403 0.023", "Si 2.421 -1.453 0.034", "Ti 0.023 -2.840 0.029", "Si 1.173 -2.023 -2.140", "Si 1.159 2.047 2.146", "Si -1.202 2.065 -2.139", "Si -1.187 -2.059 2.158", "Si -3.536 0.622 -2.158", "Ti -3.563 -0.710 2.155", "Ti 1.184 3.439 -2.178", "Ti 3.589 -0.721 -2.175", "Si 1.261 -3.455 2.174", "Si 3.620 0.673 2.171", "Ti -0.004 1.360 -4.313", "Si 1.215 0.698 4.331", "Si 0.060 -1.401 -4.332", "Ti -1.175 -0.707 4.343", "Si 3.548 -2.076 2.189"], "at_the_reference": ["In 0.000 0.000 0.000", "Si -0.050 1.442 2.229", "Si 1.230 -0.750 -2.232", "Ti -1.251 0.711 -2.240", "Ti -0.006 -1.437 2.243", "Si 2.388 1.389 0.001", "Si -0.040 -2.793 0.027", "Si -2.446 1.353 -0.027", "Ti 2.425 -1.415 -0.015", "Ti -0.028 2.808 0.010", "Ti -2.448 -1.421 -0.002", "Si -2.346 0.002 2.123", "Si -1.162 -2.036 -2.127", "Si 2.358 -0.003 2.126", "Si 1.167 2.052 -2.129", "Ti 3.560 0.690 -2.135", "Si 2.346 -2.781 2.145", "Si -1.252 3.422 -2.148", "Si -3.612 -0.707 -2.149", "Si -2.410 -2.787 2.146", "Ti 1.176 0.674 4.291", "Ti 1.172 0.691 -4.296", "Si -1.210 -0.710 -4.297", "Si -1.223 -0.697 4.300", "Si 0.038 -4.123 2.160", "Si -3.564 2.079 -2.163"]}, "run_times": ["r²SCAN relaxation of the perfect crystal, in the DFT code (6 atoms): 77 s on 8 vCPUs (AMD EPYC).", "a search of a boundary's structures on the learned potential PET-MAD (36 atoms): 45 s on 16 vCPUs (AMD EPYC).", "r²SCAN relaxation of a fault, with single points of it and of the perfect crystal, in the DFT code (36 atoms): 435 s on 16 vCPUs (AMD EPYC).", "a search of a guest's sites and forms on the learned potential PET-MAD (108 atoms): 54 s on 16 vCPUs (AMD EPYC).", "r²SCAN runs of the wide cell without a guest, in the DFT code, 2 runs (108 atoms): 120 to 273 s each on 16 vCPUs (AMD EPYC).", "r²SCAN relaxation and single point of a guest at one site, in the DFT code, 5 runs (108 atoms): 641 to 2,555 s each on 16 vCPUs (Intel Xeon).", "PBEsol search for the perfect crystal's volume, in the DFT code (6 atoms): 32 s on 8 vCPUs (AMD EPYC).", "PBEsol single points on r²SCAN's structures, in the DFT code, 3 runs (108 atoms): 458 to 871 s each on 16 vCPUs (Intel Xeon).", "RPBE search for the perfect crystal's volume, in the DFT code (6 atoms): 28 s on 8 vCPUs (AMD EPYC).", "RPBE single points on r²SCAN's structures, in the DFT code, 3 runs (108 atoms): 360 to 985 s each on 16 vCPUs (Intel Xeon)."]}